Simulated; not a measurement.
{"series": "Ordered monolayers: R = phenyl; bare Cu(110); 3.19 molecules per nm²", "what_changes": "the head", "about": "These values are gathered from the members' own records, and the series may have further members that aren't given here. A pair of members is compared in the methods that have both. The methods disagree on it if two put it in opposite orders, each by more than any stated margin, and it's otherwise too close to tell if one is within that margin. Signs are counted likewise. A percentage is null where the mean size is within the margin. Agreement between methods doesn't show that they're right.", "quantities": [{"quantity": "the energy of the equation, per molecule, in eV", "methods_and_checks": ["Plane-wave PAW DFT in VASP 6.6.1, at 0 K with no vibrations. rev-vdW-DF2 relaxed the structures, and r²SCAN+rVV10, optB88-vdW and BEEF-vdW are single points on those. This slab is thin: in single points with six more planes, two layers bound about 0.05 eV (2 to 5%) more weakly, and their changes of work function were up to 0.1 eV more negative, which is a third of the smaller. These calculations missed our marks against measured monolayers, as their changes of work function are off by 69 to 87%, mostly too negative, and their energies are unchecked. A second, harder search of 55 random layers found a packing over 0.1 eV lower for 3 of them, by up to 0.3 eV (16%). It moved their changes of work function, which depend strongly on the packing, by about 0.14 eV (12%) on average, and by up to 1.6 eV."], "members": [{"member": "R–COOH → RCOO* + ½ H₂", "note": "A ring has leant over, and binds the metal through its own carbons, so its values are unlike an upright layer's, which in BEEF-vdW is often the lower.", "rev-vdW-DF2": -1.36, "r²SCAN+rVV10": -1.8, "optB88-vdW": -1.54, "BEEF-vdW": -0.78}, {"member": "R–NH₂ → RNH₂*", "rev-vdW-DF2": -1.06, "r²SCAN+rVV10": -1.28, "optB88-vdW": -1.2, "BEEF-vdW": -0.66}, {"member": "R–PO(OH)₂ → RPO₃H* + ½ H₂", "rev-vdW-DF2": -2.12, "r²SCAN+rVV10": -2.5, "optB88-vdW": -2.34, "BEEF-vdW": -1.65}, {"member": "R–SH → RS* + ½ H₂", "note": "A ring has leant over, and binds the metal through its own carbons, so its values are unlike an upright layer's, which in BEEF-vdW is often the lower.", "rev-vdW-DF2": -1.92, "r²SCAN+rVV10": -2.3, "optB88-vdW": -2.0, "BEEF-vdW": -1.26}], "agreement": {"margin": 0.1, "all methods": {"on_each_member's_sign": {"agree": 4, "disagree": 0}, "on_each_pair's_order": {"agree": 6, "disagree": 0}}, "r²SCAN+rVV10 against rev-vdW-DF2": {"on_each_member's_sign": {"agree": 4, "disagree": 0}, "on_each_pair's_order": {"agree": 6, "disagree": 0}, "mean_difference": -0.355, "mean_absolute_difference_as_percent_of_the_mean_size": 22.0, "mean_absolute_difference_in_changes_between_members_as_percent_of_their_mean_size": 17.6}, "optB88-vdW against rev-vdW-DF2": {"on_each_member's_sign": {"agree": 4, "disagree": 0}, "on_each_pair's_order": {"agree": 6, "disagree": 0}, "mean_difference": -0.155, "mean_absolute_difference_as_percent_of_the_mean_size": 9.6, "mean_absolute_difference_in_changes_between_members_as_percent_of_their_mean_size": 12.3}, "BEEF-vdW against rev-vdW-DF2": {"on_each_member's_sign": {"agree": 4, "disagree": 0}, "on_each_pair's_order": {"agree": 6, "disagree": 0}, "mean_difference": 0.528, "mean_absolute_difference_as_percent_of_the_mean_size": 32.7, "mean_absolute_difference_in_changes_between_members_as_percent_of_their_mean_size": 23.8}}}, {"quantity": "the change of work function, in eV", "methods_and_checks": ["Plane-wave PAW DFT in VASP 6.6.1, at 0 K with no vibrations. rev-vdW-DF2 relaxed the structures, and r²SCAN+rVV10, optB88-vdW and BEEF-vdW are single points on those. This slab is thin: in single points with six more planes, two layers bound about 0.05 eV (2 to 5%) more weakly, and their changes of work function were up to 0.1 eV more negative, which is a third of the smaller. These calculations missed our marks against measured monolayers, as their changes of work function are off by 69 to 87%, mostly too negative, and their energies are unchecked. A second, harder search of 55 random layers found a packing over 0.1 eV lower for 3 of them, by up to 0.3 eV (16%). It moved their changes of work function, which depend strongly on the packing, by about 0.14 eV (12%) on average, and by up to 1.6 eV."], "members": [{"member": "R–COOH → RCOO* + ½ H₂", "note": "A ring has leant over, and binds the metal through its own carbons, so its values are unlike an upright layer's, which in BEEF-vdW is often the lower.", "rev-vdW-DF2": -0.54, "r²SCAN+rVV10": -0.53, "optB88-vdW": -0.53, "BEEF-vdW": -0.41}, {"member": "R–NH₂ → RNH₂*", "rev-vdW-DF2": -1.53, "r²SCAN+rVV10": -1.56, "optB88-vdW": -1.56, "BEEF-vdW": -1.46}, {"member": "R–PO(OH)₂ → RPO₃H* + ½ H₂", "rev-vdW-DF2": -1.2, "r²SCAN+rVV10": -1.19, "optB88-vdW": -1.16, "BEEF-vdW": -1.04}, {"member": "R–SH → RS* + ½ H₂", "note": "A ring has leant over, and binds the metal through its own carbons, so its values are unlike an upright layer's, which in BEEF-vdW is often the lower.", "rev-vdW-DF2": -0.57, "r²SCAN+rVV10": -0.53, "optB88-vdW": -0.57, "BEEF-vdW": -0.42}], "agreement": {"margin": 0.3, "all methods": {"on_each_member's_sign": {"agree": 4, "disagree": 0}, "on_each_pair's_order": {"agree": 5, "disagree": 0, "too_close_to_tell": 1}}, "r²SCAN+rVV10 against rev-vdW-DF2": {"on_each_member's_sign": {"agree": 4, "disagree": 0}, "on_each_pair's_order": {"agree": 5, "disagree": 0, "too_close_to_tell": 1}, "mean_difference": 0.0075, "mean_absolute_difference_as_percent_of_the_mean_size": 2.3, "mean_absolute_difference_in_changes_between_members_as_percent_of_their_mean_size": 5.8}, "optB88-vdW against rev-vdW-DF2": {"on_each_member's_sign": {"agree": 4, "disagree": 0}, "on_each_pair's_order": {"agree": 5, "disagree": 0, "too_close_to_tell": 1}, "mean_difference": 0.005, "mean_absolute_difference_as_percent_of_the_mean_size": 2.1, "mean_absolute_difference_in_changes_between_members_as_percent_of_their_mean_size": 6.1}, "BEEF-vdW against rev-vdW-DF2": {"on_each_member's_sign": {"agree": 4, "disagree": 0}, "on_each_pair's_order": {"agree": 5, "disagree": 0, "too_close_to_tell": 1}, "mean_difference": 0.128, "mean_absolute_difference_as_percent_of_the_mean_size": 13.3, "mean_absolute_difference_in_changes_between_members_as_percent_of_their_mean_size": 8.1}}}]}